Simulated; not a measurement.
{"property": "nucleation of a metal on a surface: a small cluster", "metal": "Mo", "atoms": 2, "substrate": "Si(100)-(2×1), with one F on each dimer atom", "series": ["Mo clusters on Si(100)-(2×1), with one F on each dimer atom, by the number of atoms", "Clusters of 2 atoms on Si(100)-(2×1), with one F on each dimer atom, by the metal", "Clusters of 2 Mo atoms, by the substrate"], "slab": "The slab was cut from the bulk crystal, with 7 atomic layers and an H-capped back. The lowest 2 layers and their H are held. Its cell has 80 atoms.", "method": "Plane-wave PAW DFT, with a dipole correction, a 2×2 k-mesh shifted off Γ and 0.03 eV of Gaussian smearing, from which the energies are extrapolated to none. r²SCAN+rVV10 (cutoff 570 eV) chose the structures. PBEsol (510 eV) and rev-vdW-DF2 (510 eV) relaxed those again wherever they give a value, with no wider search. All are on r²SCAN+rVV10's lattice. HSE06+D3(BJ) (510 eV) gives single points on r²SCAN+rVV10's structures. In the DFT code each final energy had a search for lower electronic states with collinear spins, which doesn't try every magnetic order. There is no spin–orbit, zero-point or thermal term, and no vibrations were calculated. The free atom is in each method's lowest state, which needn't be the real atom's.", "search": "The learned potentials PET-MAD-S v1.6.0 and PET-OMat-S v1.0.0 (with D3) and a third one relaxed 486 random, grown and altered starts, some of them as deep as the lone adatom, and any that split or came within 4.3 Å of its periodic image was dropped. r²SCAN+rVV10 at 450 eV on a 1×1 k-mesh shifted off Γ began to relax 11 of their low structures, and went on with 2, of which 1 had the full settings. A potential also chose some of the relaxations' steps, but every structure here ends on DFT's own forces (at most 0.06 eV/Å, or 0.08 in the other relaxed methods).", "definitions": "On the learned potentials most of this metal's clusters break bonds of this surface, so flat and heaped ones aren't compared. The energies are of the lowest structure that was met by relaxing clusters onto the surface, and include any reaction, so the binding against free atoms is only a lower bound. A positive binding is a gain.", "known_errors": "This method missed our own marks against measurements. In r²SCAN+rVV10, dimers' binding on metals had a median error of 47% (0.09 eV; always guessing the measured median gives 34%), too strong in 6 of 14, with the right sign in 10 of 11 changes over 0.1 eV. Lone atoms' binding, nearly all on metals, had a median error of 26% (0.53 eV; always guessing the measured median gives 15%), too strong in 21 of 26, with the right sign in 48 of 62 changes over 0.1 eV. Whether the flat cluster of six is the lower gave the observed wetting in 50 of 59 pairs, and wrongly said 'wets' in 9 and 'does not wet' in 0, while guessing that metals alone are wetted gets 50. No nitride, silica or passivated face was among these. A search of twice the effort from another seed, on 5 random pairs of this sort, ended over 0.1 eV lower for 3 of 10 structures and as much higher for 1 (by at most 0.6 eV, or 4% of that one's binding against free atoms).", "doubts": ["Some of these results are doubtful; see the notes after them."], "energies_eV": {"energy per atom over the bulk metal": {"r²SCAN+rVV10": 2.4, "PBEsol": 2.26, "rev-vdW-DF2": 2.35}, "binding per atom, against free atoms": {"r²SCAN+rVV10": 3.59, "PBEsol": 4.86, "rev-vdW-DF2": 4.41, "HSE06+D3(BJ)": 3.48}}, "structures_in_r²SCAN+rVV10": {"surface_cell_ang": [[10.87, 0.0], [0.0, 10.87]], "lowest": {"shape": "a line", "distances_between_neighbours_ang": [2.34], "each_atom's_nearest_in_the_slab_ang": ["Si 2.48, Si 2.54, Si 2.72, Si 2.75, Si 2.83", "F 1.86"], "heights_over_the_clean_slab's_highest_atom_but_H_ang": [-2.24, -0.51], "slab_bonds_parted": {"F–Si": 1, "Si–Si": 1}, "largest_move_of_a_slab_atom_but_H_ang": 3.05, "atoms'_Hirshfeld_moments_muB": [0.6, -0.8], "moment_of_the_cell_muB": 0.0, "highest_filled_and_lowest_empty_level_on_the_mesh_from_the_vacuum_eV": [-6.19, -5.62], "binding_within_the_cluster_lifted_off_and_frozen_eV": 2.07, "binding_of_that_frozen_cluster_to_the_slab_eV": 5.11, "distance_to_its_periodic_image_ang": 9.5, "atoms_from_its_middle_ang": ["Mo 0.21 0.76 -0.87", "Mo -0.21 -0.76 0.87"], "nearest_slab_atoms_ang": ["F -0.86 -0.08 2.47", "Si 2.21 -0.57 0.47", "Si 0.19 -1.61 -1.61", "Si -1.22 -0.11 -2.77", "Si -0.69 -3.13 0.00", "Si 2.87 1.16 -1.28", "Si -2.55 1.27 -1.24", "Si 1.54 2.66 -2.59", "Si -1.65 3.13 -0.06", "Si 0.20 1.30 -4.03", "Si 0.15 4.09 -1.27"]}}, "states_in_HSE06+D3(BJ)": {"lowest": {"moment_of_the_cell_muB": 0.0, "highest_filled_and_lowest_empty_level_on_the_mesh_from_the_vacuum_eV": [-6.49, -5.48]}, "clean slab": {"band_edges_from_the_vacuum_on_a_2x2_mesh_through_Gamma_eV": [-7.05, -5.41]}}, "lone_adatom": {"in_r²SCAN+rVV10": {"each_atom's_nearest_in_the_slab_ang": ["Si 2.46, Si 2.47, Si 2.70, Si 2.72, Si 2.76, Si 2.76"], "heights_over_the_clean_slab's_highest_atom_but_H_ang": [-2.63], "largest_move_of_a_slab_atom_but_H_ang": 0.23, "bader_charge_e": 0.34, "atoms'_Hirshfeld_moments_muB": [1.2], "moment_of_the_cell_muB": 2.0, "highest_filled_and_lowest_empty_level_on_the_mesh_from_the_vacuum_eV": [-6.05, -5.76]}}, "free_atom's_unpaired_electrons": {"r²SCAN+rVV10": 6.0, "PBEsol": 6.0, "rev-vdW-DF2": 6.0, "HSE06+D3(BJ)": 6.0}, "bulk_metal_cohesive_energy_eV": {"r²SCAN+rVV10": 5.99, "PBEsol": 7.12, "rev-vdW-DF2": 6.76}, "clean_slab_in_r²SCAN+rVV10": {"band_edges_from_the_vacuum_on_a_2x2_mesh_through_Gamma_eV": [-6.68, -5.48]}, "notes_on_the_results": {"doubts": ["The lone adatom lies 2.6 Å below the slab's highest atom but H, and so in the surface or a hollow of it.", "An atom of the lowest cluster lies 2.2 Å below the slab's highest atom but H, and so in the surface or a hollow of it.", "Where a surface reacts, a wider search often finds a lower lone adatom, and this one has had none. So no binding of a lone adatom, or against one, is given.", "On the learned potentials, bonds of the slab parted under 78% of the clusters of four that were let down on it. Such structures are many, so a lower one may well have been missed, for the lone adatom too."]}, "run_times": ["relaxations with a learned potential, and not DFT, 3 runs (81 to 82 atoms): 5 to 13 s each on one shared H100.", "search for a cluster's structures on the learned potential PET-MAD-S v1.6.0, 2 runs (81 to 82 atoms): 414 to 905 s each on 8 vCPUs (AMD EPYC).", "search for a cluster's structures on the learned potential PET-OMat-S v1.0.0, 2 runs (81 to 82 atoms): 173 to 360 s each on 8 vCPUs (AMD EPYC, Intel Xeon).", "r²SCAN+rVV10 points of a first look at a cluster, in the DFT code, 12 runs (81 to 82 atoms): 167 to 405 s each on 8 vCPUs (AMD EPYC 9755, Intel Xeon).", "r²SCAN+rVV10 points of a first look at a cluster (first steps chosen on PET-MAD-S v1.6.0, corrected to them), in the DFT code, 4 runs (81 to 82 atoms): 164 to 290 s each on 8 vCPUs (AMD EPYC 9755, Intel Xeon).", "r²SCAN+rVV10 points of a first look at a cluster (first steps chosen on PET-OMat-S v1.0.0, corrected to them), in the DFT code, 3 runs (81 to 82 atoms): 184 to 394 s each on 8 vCPUs (AMD EPYC 9755, Intel Xeon).", "r²SCAN+rVV10 points that relax a cluster (first steps chosen on PET-MAD-S v1.6.0, corrected to them), in the DFT code, 2 runs (81 to 82 atoms): 53 to 149 s each on 8 vCPUs (AMD EPYC 9755, Intel Xeon).", "r²SCAN+rVV10 points that relax a cluster, with the search for lower states (first steps chosen on PET-MAD-S v1.6.0, corrected to them), in the DFT code, 2 runs (81 to 82 atoms): 237 to 631 s each on 16 vCPUs (AMD EPYC).", "search for a cluster's structures at the lone adatom's depth, on the learned potential PET-MAD-S v1.6.0 (82 atoms): 85 s on 16 vCPUs (Intel Xeon).", "search for a cluster's structures at the lone adatom's depth, on the learned potential PET-OMat-S v1.0.0 (82 atoms): 68 s on 16 vCPUs (AMD EPYC).", "r²SCAN+rVV10 points that relax a cluster (first steps chosen on PET-OMat-S v1.0.0, corrected to them), in the DFT code (82 atoms): 118 s on 8 vCPUs (AMD EPYC).", "PBEsol points that relax a cluster, with the search for lower states (first steps chosen on PET-MAD-S v1.6.0, corrected to them), in the DFT code, 2 runs (81 to 82 atoms): 152 to 305 s each on 16 vCPUs (Intel Xeon).", "rev-vdW-DF2 points that relax a cluster, with the search for lower states (first steps chosen on PET-MAD-S v1.6.0, corrected to them), in the DFT code, 2 runs (81 to 82 atoms): 157 to 724 s each on 16 vCPUs (AMD EPYC, Intel Xeon).", "HSE06+D3(BJ) single point of a cluster on its slab, with the search for lower states, in the DFT code, 2 runs (81 to 82 atoms): 524 to 1,058 s each on 32 vCPUs (AMD EPYC 9755, Intel Xeon).", "r²SCAN+rVV10 single points of a cluster lifted off its slab, with the search for lower states, in the DFT code (2 atoms): 71 s on 8 vCPUs (AMD EPYC 9755).", "r²SCAN+rVV10 relaxation of a clean slab (80 atoms): 131 s on 16 vCPUs (Intel Xeon).", "test of whether clusters break a slab's bonds, on the learned potential PET-MAD-S v1.6.0 (84 atoms): 216 s on 4 vCPUs (Intel Xeon).", "test of whether clusters break a slab's bonds, on the learned potential PET-OMat-S v1.0.0 (84 atoms): 180 s on 4 vCPUs (Intel Xeon).", "drawing of a cluster's random starts, 5 runs (81 to 83 atoms): 3 to 4 s each on 4 vCPUs (AMD EPYC, Intel Xeon).", "PBEsol relaxation of a clean slab, 2 runs (80 atoms): 22 to 46 s each on 16 vCPUs (AMD EPYC, Intel Xeon 6975P-C).", "rev-vdW-DF2 relaxation of a clean slab, 2 runs (80 atoms): 29 to 92 s each on 16 vCPUs (Intel Xeon).", "r²SCAN+rVV10 single point of a clean slab, with the search for lower states, in the DFT code (80 atoms): 118 s on 16 vCPUs (Intel Xeon).", "r²SCAN+rVV10 states of a free atom in the DFT code (1 atoms): 34 s on 8 vCPUs (AMD EPYC).", "r²SCAN+rVV10 relaxation of a bulk metal in the DFT code (1 atoms): 11 s on 8 vCPUs (AMD EPYC).", "r²SCAN+rVV10 single point of a clean slab, for its band edges, in the DFT code (80 atoms): 17 s on 32 vCPUs (Intel Xeon).", "PBEsol single point of a clean slab, with the search for lower states, in the DFT code (80 atoms): 43 s on 16 vCPUs (Intel Xeon).", "PBEsol states of a free atom in the DFT code (1 atoms): 13 s on 8 vCPUs (AMD EPYC).", "PBEsol relaxation of a bulk metal in the DFT code (1 atoms): 8 s on 8 vCPUs (AMD EPYC).", "rev-vdW-DF2 single point of a clean slab, with the search for lower states, in the DFT code (80 atoms): 142 s on 16 vCPUs (Intel Xeon).", "rev-vdW-DF2 states of a free atom in the DFT code (1 atoms): 24 s on 8 vCPUs (AMD EPYC).", "rev-vdW-DF2 relaxation of a bulk metal in the DFT code (1 atoms): 8 s on 8 vCPUs (AMD EPYC).", "HSE06+D3(BJ) single point of a clean slab, with the search for lower states, in the DFT code (80 atoms): 447 s on 32 vCPUs (Intel Xeon).", "HSE06+D3(BJ) states of a free atom in the DFT code (1 atoms): 25 s on 8 vCPUs (AMD EPYC).", "HSE06+D3(BJ) single point of a clean slab, for its band edges, in the DFT code (80 atoms): 26 s on 32 vCPUs (AMD EPYC 9755)."]}